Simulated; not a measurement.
{"formula": "FrSn2Cl5", "space_group": "I4/mcm", "property": "Bader charges", "method": {"name": "r²SCAN+rVV10, with Bader's analysis of the density", "program": "our DFT code", "known_error": "In our tests on over 100 crystals, our DFT code's and VASP's mean charges of an element differed by 0.01 e in the median, and by about 0.3 e at most, in perchlorates, where our DFT code's match a calculation with all the electrons."}, "notes": ["A Bader charge is not an oxidation state: in a salt it's usually smaller, and in an alloy it also counts how the atoms share the space.", "Our own script averages the atoms' charges, and gives any maximum of the density on a bond between two like atoms of a non-metal or metalloid to those atoms.", "The values leave out spin–orbit coupling.", "The remaining notes are on the crystal's structure and ground state.", "Rough estimates, from structures that learned potentials relaxed, put some other structures of this formula higher, and DFT didn't calculate them.", "Nearly all the compounds of Fr from which the hull is built are copies of like elements' compounds, so a missing competing phase is likelier than usual.", "The gap of a halide in r²SCAN+rVV10 is typically 25 to 35% too narrow, by our tests."], "values": {"mean_charges_e": {"Fr": 0.89, "Sn": 1.32, "Cl": -0.71}, "mean_basin_volumes_Å3": {"Fr": 40.9, "Sn": 22.4, "Cl": 31.3}}, "structure": {"cell": {"a": 8.096, "c": 15.142}, "sites": [["Fr", "4a", 0, 0, 0.25], ["Sn", "8h", 0.1808, 0.6808, 0], ["Cl", "4c", 0, 0, 0], ["Cl", "16l", 0.1626, 0.6626, 0.3773]], "relaxed_in": "r²SCAN+rVV10", "starting_structure": "a guess, made by putting other elements into another crystal's structure, with its cell estimated from like compounds, by learned potentials and a fit to DFT's volumes"}, "ground_state": {"method": "r²SCAN+rVV10", "program": "our DFT code", "energy_above_hull_meV_per_atom": 0, "magnetic_order": "none"}, "notes_on_the_results": {"notes": ["The basins leave out 2% of the cell, where the density is under 0.001 electrons per bohr³."]}, "run_times": {"this_property": ["Our DFT code, r²SCAN+rVV10 single point with Bader charges (16 atoms, 75 k-points): 1.7 min on 4 vCPUs (Intel Xeon)."]}}